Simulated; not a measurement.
{"material": "Fm-3m Cs₂PbCl₆(111) on R-3m GaGeTe(0001)", "family": "junctions of semiconductors and insulators", "design": {"substrate": "GaGeTe", "film": "Cs2PbCl6", "fit": 1}, "method": "One abrupt interface between two stoichiometric slabs in vacuum, at 0 K, with the film strained to the substrate. Indices are on the axes of each space group's standard setting. Each crystal was relaxed beforehand in r²SCAN+rVV10 in VASP. The learned potential PET-MAD ranked its faces and endings, and with D3 chose the arrangement, and but for magnetic metals and some other magnets set the film's thinning and inner displacements and each slab's far face, which DFT holds as they are. r²SCAN+rVV10 in our DFT code (PAW, 480 eV, dipole correction) relaxed up to 6 Å on each side of the interface, and the same atoms of each slab alone, for up to three pairs of endings. The values are those of the pair with the highest work of separation less the cost of its two cuts, which is the potential's less what the bare slabs gain in DFT. Band edges are those of the unstrained bulk crystals in HSE06, plus any spin–orbit shift from r²SCAN in VASP, lined up by the atoms' potentials in each slab's middle, and followed to the interface along any field there.", "check_against_measurements": {"summary": "The valence offsets were compared with published measurements on 103 pairs, whatever face was measured, and the conduction offsets on 40, many of them derived from measured gaps. They were 0.91 and 0.93 eV off (root mean square). Half of the valence offsets were within 0.38 eV, but 19 missed by over 1 eV, and the worst by 3.9 eV. Sorted afterwards, those with a face that is said to be made neutral by a partly filled plane, or with a warning of a field, did no better than predicting no change, and those with a gap of over 6 eV were about 1.2 eV off. The work and the dipole are unchecked. About a fifth of the library was added after this comparison: most of its magnets, ordered alloys and semimetals, every crystal of over 24 atoms, and those with Pr, Nd or a noble gas.", "properties": {"valence offset": {"bar": "missed, with a mean error in a change of 0.92 eV, against a bar of 0.35 and 1.76 for predicting no change", "least_change_taken_as_resolved": "0.95 eV"}, "conduction offset": {"bar": "missed, with a mean error in a change of 0.70 eV, against a bar of 0.35 and 1.42 for predicting no change", "least_change_taken_as_resolved": "0.95 eV"}}}, "known_limit": "Our DFT code often warns that a k-mesh, which is shifted off Γ, lacks the crystal's symmetry. For 107 bulk crystals with that warning, the HSE06 gaps were within 0.1 eV of VASP's. Its effect on the slabs is untested.", "warnings": ["Spin–orbit coupling may close or invert GaGeTe's gap, which these edges don't allow for, so they may be out by a few tenths of an eV.", "Nothing tests how far the two crystals would react in time, or whether this interface could be grown. Other faces, endings or oxygen contents can give very different values."], "caution": "Some of these results are doubtful; see the notes after them.", "substrate": {"formula": "GaGeTe", "space_group": "R-3m", "lattice_lengths_A": [4.054, 4.054, 35.182], "face": "(0001)", "cells_in_the_ending": 1, "outer_planes_before_relaxing": "Te, Ga at 1.3 Å", "on_the_relaxed_bare_face": "each element's outermost atom lies at a depth of 0.0 Å for Te, 1.3 Å for Ga and 3.7 Å for Ge", "hse06_gap_eV": 0.8, "r2scan_rvv10_gap_without_spin_orbit_coupling_eV": 0.51, "spin_orbit_coupling_included": true, "bare_ionisation_energy_eV": 4.62, "bare_electron_affinity_eV": 3.82}, "film": {"formula": "Cs2PbCl6", "space_group": "Fm-3m", "lattice_lengths_A": [10.377, 10.377, 10.377], "face": "(111)", "cells_in_the_ending": 1, "outer_planes_before_relaxing": "CsCl₃, Pb at 1.5 Å, CsCl₃ at 3.0 Å", "on_the_relaxed_bare_face": "each element's outermost atom lies at a depth of 0.0 Å for Cs, 0.0 Å for Cl and 1.5 Å for Pb", "note": "The lattice lengths are the unstrained crystal's, and the bare levels the strained film's.", "hse06_gap_eV": 2.42, "r2scan_rvv10_gap_without_spin_orbit_coupling_eV": 1.59, "spin_orbit_coupling_included": true, "bare_ionisation_energy_eV": 7.68, "bare_electron_affinity_eV": 5.25}, "fit": "1 cell of Cs₂PbCl₆(111) on 3 of GaGeTe(0001), with [1-10] along [10-10], in 42.7 Å² and 72 atoms; the film is strained by −4.3% and −4.3% in the plane and +2.5% along its normal", "values": {"valence_offset_eV": -2.34, "conduction_offset_eV": -0.72, "work_of_separation_J_per_m2": 0.22, "shortest_distance_across_A": 3.8, "interface_dipole_eV": 0.71, "alignment": "staggered (type II), with the lower conduction edge in Cs₂PbCl₆ and the higher valence edge in GaGeTe"}, "standard_errors": {"valence_offset_eV": 0.2, "conduction_offset_eV": 0.2, "interface_dipole_eV": 0.2}, "definitions": {"valence_offset_eV": "The film's valence edge less the substrate's.", "conduction_offset_eV": "The film's conduction edge less the substrate's.", "work_of_separation_J_per_m2": "The energy to part the interface into two relaxed slabs, with the film still strained.", "shortest_distance_across_A": "The shortest distance between an atom of the substrate and one of the film.", "interface_dipole_eV": "How far joining raises the film's levels against the substrate's, from where a common vacuum level puts them.", "standard_errors": "Rough allowances for tied endings, a field in a slab, charge in r²SCAN's bands or a semimetal's gap on the k-mesh. They aren't statistical, and leave out the method's own error."}, "search": ["the learned potential PET-MAD, with D3's dispersion, relaxed 32 placings, and has a work of separation of 0.25 J/m² for this one", "GaGeTe ends, before relaxing and in one cell of its face, in Te, Ga at 1.3 Å", "Cs₂PbCl₆ ends, before relaxing and in one cell of its face, in CsCl₃, Pb at 1.5 Å, CsCl₃ at 3.0 Å"], "other_endings": [], "bonding": "shortest distance across 3.80 Å (Cs–Te, the film's atom first); contacts within 1.17 times their covalent radii and 0.7 Å of both atoms' shortest: Cs–Te 2.3 per nm² at 3.80 Å", "structure": {"cell_A": [[0.0, 7.022, 0.0], [-6.081, -3.511, 0.0], [0.0, 0.0, 60.48]], "symbols": "Te Ga Ge Ge Ga Te Te Ga Ge Ge Ga Te Te Ga Ge Ge Ga Te Te Ga Ge Ge Ga Te Te Ga Ge Ge Ga Te Te Ga Ge Ge Ga Te Cs Cl Cl Cl Pb Cl Cl Cl Cs Cs Cl Cl Cl Pb Cl Cl Cl Cs Cs Cl Cl Cl Pb Cl Cl Cl Cs Cs Cl Cl Cl Pb Cl Cl Cl Cs", "substrate_atoms": 36, "positions_from_the_learned_potential_A": [[-4.05, 0.0, 7.82], [-2.02, 1.17, 9.07], [-2.03, 1.17, 11.5], [-4.05, 2.34, 12.31], [-4.05, 2.34, 14.73], [-2.03, 3.51, 15.99], [-4.05, 2.34, 19.56], [-6.08, 3.51, 20.82], [-2.03, 3.51, 23.24], [-2.03, 1.17, 24.06], [-2.03, 1.21, 26.49], [-4.06, 2.34, 27.76], [-6.07, 3.51, 7.82], [-4.05, 4.68, 9.07], [-4.05, 4.68, 11.5], [-6.08, -1.17, 12.31], [-0.0, 2.34, 14.73], [-4.05, -0.0, 15.99], [-6.08, -1.17, 19.56], [-2.03, 3.51, 20.82], [-4.05, -0.0, 23.24], [-4.06, -2.34, 24.06], [-4.09, -2.36, 26.49], [-0.0, 2.34, 27.77], [-2.02, 3.51, 7.82], [-6.07, 1.17, 9.07], [-6.08, 1.17, 11.5], [-2.03, 5.85, 12.31], [-2.03, 5.85, 14.73], [-0.0, 7.02, 15.99], [-2.03, 5.85, 19.56], [-4.05, -0.0, 20.82], [-0.0, 7.02, 23.24], [-6.08, 1.17, 24.06], [-6.05, 1.15, 26.49], [-2.03, -1.17, 27.65], [-4.05, 2.32, 52.66], [-1.03, 4.11, 52.64], [-1.02, 0.54, 52.65], [-4.02, -1.19, 52.65], [-6.07, -1.19, 51.18], [-5.05, 4.06, 49.67], [-5.05, 0.58, 49.67], [-2.03, 2.32, 49.67], [-2.02, 5.83, 49.54], [-6.08, -1.19, 46.57], [-3.05, 0.57, 46.5], [-3.03, 4.05, 46.5], [-6.06, 2.33, 46.5], [-2.02, 5.83, 45.0], [-0.99, 4.06, 43.5], [-1.01, 0.58, 43.5], [-4.06, -1.21, 43.5], [-4.05, 2.32, 43.44], [-2.02, 5.83, 40.42], [-5.08, 4.08, 40.36], [-5.06, 0.54, 40.36], [-2.01, 2.33, 40.36], [-4.05, 2.32, 38.86], [-3.02, 0.55, 37.36], [-3.04, 4.09, 37.36], [-0.01, 5.82, 37.36], [-6.08, -1.19, 37.29], [-4.04, 2.33, 34.36], [-1.0, 4.08, 34.19], [-1.0, 0.57, 34.18], [-4.04, -1.18, 34.18], [-6.07, -1.18, 32.65], [-5.04, 4.06, 31.14], [-5.04, 0.6, 31.15], [-2.05, 2.33, 31.15], [-2.01, 5.84, 31.43]], "relaxed_positions_A": [[-4.05, 0.0, 7.82], [-2.02, 1.17, 9.07], [-2.03, 1.17, 11.5], [-4.05, 2.34, 12.31], [-4.05, 2.34, 14.73], [-2.03, 3.51, 15.99], [-4.05, 2.34, 19.56], [-6.08, 3.51, 20.82], [-2.03, 3.51, 23.24], [-2.03, 1.17, 24.04], [-2.02, 1.21, 26.47], [-4.05, 2.34, 27.75], [-6.07, 3.51, 7.82], [-4.05, 4.68, 9.07], [-4.05, 4.68, 11.5], [-6.08, -1.17, 12.31], [0.0, 2.34, 14.73], [-4.05, 0.0, 15.99], [-6.08, -1.17, 19.56], [-2.03, 3.51, 20.82], [-4.05, 0.0, 23.24], [-4.06, -2.34, 24.04], [-4.09, -2.36, 26.47], [-0.0, 2.34, 27.75], [-2.02, 3.51, 7.82], [-6.07, 1.17, 9.07], [-6.08, 1.17, 11.5], [-2.03, 5.85, 12.31], [-2.03, 5.85, 14.73], [0.0, 7.02, 15.99], [-2.03, 5.85, 19.56], [-4.05, 0.0, 20.82], [0.0, 7.02, 23.24], [-6.08, 1.17, 24.04], [-6.05, 1.15, 26.47], [-2.03, -1.17, 27.63], [-4.05, 2.33, 52.63], [-1.02, 4.11, 52.61], [-1.02, 0.55, 52.62], [-4.01, -1.18, 52.62], [-6.07, -1.18, 51.15], [-5.05, 4.07, 49.64], [-5.05, 0.59, 49.64], [-2.03, 2.32, 49.64], [-2.01, 5.84, 49.51], [-6.07, -1.19, 46.53], [-3.05, 0.57, 46.47], [-3.03, 4.06, 46.47], [-6.06, 2.33, 46.47], [-2.02, 5.83, 44.97], [-0.99, 4.07, 43.47], [-1.01, 0.58, 43.47], [-4.06, -1.2, 43.47], [-4.05, 2.32, 43.4], [-2.02, 5.83, 40.39], [-5.08, 4.09, 40.32], [-5.05, 0.55, 40.33], [-2.0, 2.33, 40.32], [-4.05, 2.32, 38.83], [-3.01, 0.56, 37.33], [-3.03, 4.09, 37.33], [-0.01, 5.82, 37.32], [-6.07, -1.19, 37.26], [-4.04, 2.33, 34.33], [-1.01, 4.09, 34.19], [-1.0, 0.57, 34.19], [-4.04, -1.18, 34.19], [-6.07, -1.18, 32.65], [-5.03, 4.05, 31.16], [-5.04, 0.61, 31.16], [-2.06, 2.33, 31.16], [-2.01, 5.84, 31.43]], "largest_force_eV_per_A": 0.018}, "notes_on_the_results": {"warnings": ["In r²SCAN's narrower gaps the two crystals' bands overlap, so charge that passes between them may make the offsets too small."]}, "run_times": ["structure search with the learned potential PET-MAD and D3 (72 atoms): 202 s on 16 vCPUs (AMD EPYC).", "r²SCAN+rVV10 potentials and edges of a bulk crystal in our DFT code, 2 runs (6 to 9 atoms): 5 to 6 s each on 16 vCPUs (AMD EPYC).", "HSE06 band edges of a bulk crystal in our DFT code, 2 runs (6 to 9 atoms): 15 to 17 s each on 16 vCPUs (AMD EPYC, Intel Xeon).", "r²SCAN+rVV10 relaxation of a slab in our DFT code, 3 runs (36 to 72 atoms): 92 to 233 s each on 16 vCPUs (Intel Xeon).", "r²SCAN+rVV10 single point of a slab in our DFT code, 3 runs (36 to 72 atoms): 35 to 405 s each on 16 vCPUs (Intel Xeon)."]}